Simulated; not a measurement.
{"formula": "Y3Pt7Ag2", "space_group": "R-3m", "property": "orbital make-up of the electronic states", "method": {"name": "r²SCAN, with Löwdin's projections of the states", "program": "our DFT code", "known_error": "In our tests on 61 crystals, our DFT code and VASP agreed within 0.05 eV on a centre and 1 point on a share nine times in ten, but another choice of orbitals often changes a share by 10 to 60% of itself, and typically moves a centre by 0.1 eV, or by 0.3 for an early metal's d and 0.7 for a metal's p."}, "notes": ["Our DFT code projects the states on free atoms' orbitals, made orthogonal by Löwdin's method, and our own script averages over energy, so counts and shares are approximate.", "A shell's centre is the mean energy of the middle 80% of its filled states, over all its element's atoms, and its marks are the means around their 10% and 90% points. Its count includes its share of the bonds, so a formally empty shell has one too.", "Energies are from the Fermi level, and states are counted down to −12 eV, or −17 for Y 4d. A shell may have gaps between its marks, so its centre is a mean and needn't be a level. Weight in a distant band can pull a mark far out, and the centre too.", "Densities of states are of both spins, and are converged to about 5%, except beside narrow peaks and in dips. Those at the Fermi level are averaged over about 0.1 eV, so beside a steep edge they take in its tail.", "The rest of the states lies in shells that aren't named, such as most elements' outer s, or in no orbital, as between the atoms. Most metals' empty p shells aren't projected on, so their neighbours' counts and shares take in part of that weight.", "The d shell of Y is wide enough to take in part of the neighbours' states, so its weight in the filled states and at the Fermi level can be too high.", "These states are calculated without spin–orbit coupling, which would split Pt 5d."], "structure": {"cell": {"a": 5.427, "c": 26.4}, "sites": [["Y", "3a", 0, 0, 0], ["Y", "6c", 0, 0, 0.1389], ["Pt", "3b", 0, 0, 0.5], ["Pt", "18h", 0.1641, 0.8359, 0.247], ["Ag", "6c", 0, 0, 0.3339]], "relaxed_in": "r²SCAN", "starting_structure": "a guess, made by putting other elements into a known structure and scaling its cell"}, "values": {"filled_shells": {"Y 4d": {"electrons_per_atom": 2.0, "centre_eV": -3.07, "lower_mark_eV": -5.9, "upper_mark_eV": -0.3}, "Pt 5d": {"electrons_per_atom": 9.0, "centre_eV": -3.41, "lower_mark_eV": -5.7, "upper_mark_eV": -1.2}, "Ag 4d": {"electrons_per_atom": 9.8, "centre_eV": -5.11, "lower_mark_eV": -6.2, "upper_mark_eV": -3.1}}, "states_at_the_fermi_level_per_eV_per_atom": 0.58, "mean_states_per_eV_per_atom_in_ranges_from_the_fermi_level": {"−1.5 to 0 eV": 0.65, "−0.3 to 0 eV": 0.81, "0 to 0.3 eV": 0.38, "0 to 1.5 eV": 0.52}, "shares_at_the_fermi_level_percent": {"Pt 5d": 48, "Y 4d": 23, "Ag 4d": 2, "the rest": 27}, "states_at_the_fermi_level_per_eV_per_atom_of_its_element": {"Y 4d": 0.54, "Pt 5d": 0.48, "Ag 4d": 0.071}}, "ground_state": {"method": "r²SCAN", "program": "our DFT code", "energy_above_hull_meV_per_atom": 103, "magnetic_order": "none"}, "notes_on_the_results": {"notes": ["Within 1.5 eV of the Fermi level the density of states, per eV and atom and averaged over about 0.1 eV, is highest (1.22) at the lower end of that range. Within 1.5 eV of the Fermi level it is lowest (0.26) at −0.80 eV."]}, "run_times": {"this_property": ["Our DFT code, r²SCAN single point with density of states (12 atoms, 8×8×8 k-mesh, 14×14×14 k-mesh for the density of states): 41 s on 16 vCPUs (AMD EPYC)."]}}